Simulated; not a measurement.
{"property": "segregation of a dopant, solute or vacancy to a planar fault", "host": "InAs", "host_structure": "zinc-blende", "fault": "intrinsic stacking fault on (1 1 1)", "guest": "Zr on a site of In, at a charge of +1", "series": ["Guests on sites of In at the intrinsic stacking fault on (1 1 1) in zinc-blende InAs"], "definition": "A segregation energy is that of the cell with the guest at a site, less that with it at the reference, 13.7 Å from the fault's middle. A negative one means that the fault binds the guest. The cell has a uniform background of opposite charge, and no free carriers. The record is for this charge alone, which needn't be the stable one. The fault is polar: in r²SCAN an electron's potential energy steps by +0.029 eV across it, as the height rises towards the cation face. So a positive guest lies 0.029 eV higher anywhere below the fault, until free carriers screen the step. Its energies are shifted to count from the crystal on the other side, with the repeated cell's own field taken out. Every method takes r²SCAN's step, so they agree more than they otherwise would. ", "method": "r²SCAN in VASP 6.6.1, with plane waves and PAW, in a fixed periodic cell of 192 sites, in which the faults lie 28 Å apart and the guest 15.0 Å from its images. The learned potential PET-MAD, which knows no charge, relaxed 20 starts, with the guest or its neighbours pushed off each site. r²SCAN relaxed every atom, from each ideal site, shaken and without symmetry. It took the PAW files As, In and Zr_sv, and our own optimiser moved the atoms. Any Bader charges are critic2's, on VASP's grid, and any moments are within the PAW spheres. The plane waves had a cutoff of 350 eV, with Gaussian smearing of 0.01 eV, and energies are taken to zero width. The k-mesh was 2×2×1, shifted off Γ. Each final structure was run with and without spin, unless it had closed shells and a gap of over 0.4 eV, and the lower state kept. HSE06 and PBEsol repeated the main sites as single points on r²SCAN's structures, at 350 and 350 eV. The structures were scaled by 0.999 for PBEsol, which brings the pure host to that functional's own volume. HSE06 began from r²SCAN's spin, at the one k-point (¼, ¼, ¼) and with a coarser grid for the orbitals, and its energies add r²SCAN's change from those to its own mesh and grid. There is no spin–orbit coupling, and no vibration or temperature. Neighbours are listed out to 3.24 Å, or to 1.22 times the nearest one's distance if that is more. The clean fault's and the perfect crystal's values are from smaller cells, with their own meshes and cutoffs. VASP's warning BRMIX is harmless where it comes from starting a charged cell with neutral atoms' densities.", "known_errors": "No segregation energy has been checked against a measurement. Wider or longer cells moved ten guests' energies by 0.003 eV (3%) on average, and at most by 0.019. A search with about three times the starts, and harder shakes, changed one of 32 cases drawn at random by over 0.01 eV: an interstitial H, by 0.08. None of those guests had a lone pair. Any checks and tests that are quoted were made in another program, our DFT code, on like cells. On 33 cases in semiconductors, the two programs' segregation energies differed on average by 0.005 eV (2%) in r²SCAN and 0.004 (2%) in HSE06, and at most by 0.04 of 1.5 eV.", "segregation_energy_on_the_site_nearest_the_fault's_middle_eV": {"r2SCAN": -0.091, "HSE06": -0.087, "PBEsol": -0.106}, "agreement": "The methods agree on the sign. They span 0.019, or 20% of their mean size.", "sites": [{"height_ang": 0.44, "segregation_energy_eV": {"r2SCAN": -0.091, "HSE06": -0.087, "PBEsol": -0.106}, "r2SCAN": {"without_the_guest": {"stacking": "hexagonal", "neighbours_ang": "3 As at 2.656, 1 As at 2.662"}, "neighbours_ang": "1 As at 2.616, 3 As at 2.624", "move_off_the_site_ang": 0.02, "bader_charge_e": 1.8, "gap_on_a_mesh_that_misses_the_band_edges_eV": 1.23}}, {"height_ang": -3.11, "segregation_energy_eV": {"r2SCAN": -0.052, "HSE06": -0.048, "PBEsol": -0.064}, "r2SCAN": {"without_the_guest": {"stacking": "hexagonal", "neighbours_ang": "3 As at 2.656, 1 As at 2.663"}, "neighbours_ang": "1 As at 2.609, 3 As at 2.623", "move_off_the_site_ang": 0.02, "bader_charge_e": 1.8, "gap_on_a_mesh_that_misses_the_band_edges_eV": 1.21}}, {"height_ang": 3.99, "segregation_energy_eV": {"r2SCAN": -0.036}, "r2SCAN": {"without_the_guest": {"stacking": "cubic", "neighbours_ang": "4 As at 2.654"}, "neighbours_ang": "4 As at 2.622", "move_off_the_site_ang": 0.04, "bader_charge_e": 1.8, "gap_on_a_mesh_that_misses_the_band_edges_eV": 1.2}}, {"height_ang": 11.07, "segregation_energy_eV": {"r2SCAN": 0.0}, "r2SCAN": {"without_the_guest": {"stacking": "cubic", "neighbours_ang": "4 As at 2.654"}, "neighbours_ang": "4 As at 2.620", "move_off_the_site_ang": 0.0, "bader_charge_e": 1.8, "gap_on_a_mesh_that_misses_the_band_edges_eV": 1.18}}, {"height_ang": -13.73, "role": "the reference", "stands_at_eV": 0.028, "r2SCAN": {"without_the_guest": {"stacking": "cubic", "neighbours_ang": "4 As at 2.654"}, "neighbours_ang": "4 As at 2.620", "move_off_the_site_ang": 0.0, "bader_charge_e": 1.8, "gap_on_a_mesh_that_misses_the_band_edges_eV": 1.17}}], "clean_fault_r2SCAN": {"energy_mJ_per_m2": 27.8, "expansion_along_the_normal_ang": 0.015, "volume_for_each_site_ang3": 28.82}, "perfect_crystal_r2SCAN": {"space_group": "F-43m (216)", "unstrained_cell_to_which_the_indices_refer": {"a_ang": 6.131, "b_ang": 6.131, "c_ang": 6.131, "alpha": 90.0, "beta": 90.0, "gamma": 90.0}, "bulk_modulus_at_fixed_shape_and_sites_GPa": 59, "unstrained_gap_on_its_own_denser_mesh_eV": 0.04}, "structures_r2SCAN": {"about": "The atoms are those nearest the guest, in Å from it, with z along the fault's normal.", "cell_ang": [[13.006, -7.509, 0.0], [0.0, 15.018, 0.0], [0.0, 0.0, 28.333]], "at_a_height_of_0.44_ang": ["Zr 0.000 0.000 0.000", "As 0.001 0.000 2.616", "As -2.150 -1.242 -0.850", "As 0.001 2.483 -0.850", "As 2.150 -1.240 -0.850", "In -2.173 -1.255 -3.548", "In 0.001 2.511 -3.548", "In 2.175 -1.255 -3.548", "In -4.361 0.016 0.038", "In -2.167 -3.786 0.039", "In 2.167 -3.785 0.038", "In -2.194 3.770 0.038", "In 2.196 3.770 0.038", "In 4.362 0.016 0.039", "In -2.185 -1.261 3.574", "In 0.001 2.525 3.574", "In 2.188 -1.262 3.574", "As 0.000 0.000 -4.415"], "at_the_reference": ["Zr 0.000 0.000 0.000", "As 0.002 0.000 2.619", "As -2.139 1.235 -0.873", "As 0.001 -2.471 -0.872", "As 2.141 1.236 -0.872", "In -4.355 -0.015 0.013", "In -2.164 3.780 0.013", "In -2.191 -3.765 0.013", "In 2.165 1.250 -3.568", "In 2.165 3.780 0.013", "In 4.357 -0.016 0.013", "In -0.001 -2.500 -3.568", "In 2.192 -3.765 0.013", "In -2.165 1.250 -3.569", "In -2.188 -1.265 3.551", "In 0.002 2.529 3.551", "In 2.193 -1.265 3.551"]}, "run_times": ["r²SCAN relaxation of the perfect crystal, in VASP (2 atoms): 139 s on 16 vCPUs (AMD EPYC).", "r²SCAN relaxation of a fault, with single points of it and of the perfect crystal, in VASP, 2 runs (16 to 28 atoms): 176 to 426 s each on 32 vCPUs (AMD EPYC).", "a search of a guest's sites and forms on the learned potential PET-MAD (192 atoms): 100 s on 16 vCPUs (AMD EPYC).", "r²SCAN runs of the wide cell without a guest, in VASP, 2 runs (192 atoms): 453 to 2,440 s each on 32 vCPUs (AMD EPYC, Intel Xeon).", "r²SCAN relaxation and single point of a guest at one site, in VASP, 5 runs (192 atoms): 1,555 to 3,232 s each on 32 vCPUs (AMD EPYC).", "HSE06 single points on r²SCAN's structures, in VASP, 3 runs (192 atoms): 3,144 to 4,073 s each on 32 vCPUs (AMD EPYC).", "PBEsol search for the perfect crystal's volume, in VASP (2 atoms): 15 s on 16 vCPUs (AMD EPYC).", "PBEsol single points on r²SCAN's structures, in VASP, 3 runs (192 atoms): 232 to 400 s each on 32 vCPUs (AMD EPYC, Intel Xeon)."]}